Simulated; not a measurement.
{"property": "ideal shear strength", "host": "SnO", "host_structure": "litharge", "load": "shear on (0 0 1) along [1 1 0]", "series": ["Ideal strengths of litharge SnO", "The ideal strength of litharge crystals in shear on (0 0 1) along [1 1 0]"], "definition": "The crystal's (0 0 1) planes, whose normal is z, are sheared evenly towards [1 1 0], which is x, with its atoms and the other five stresses relaxed. The ideal strength is the first peak of the true stress against the engineering strain, along a path that keeps the cell's periodicity and the symmetry that the load leaves. It is an upper bound for a crystal with no defects, and real ones usually fail far below it.", "method": "r²SCAN+rVV10, rev-vdW-DF2 and optB88-vdW each relaxed the crystal and followed its own path, in VASP 6.6.1 (a patched build), in a cell of 4 atoms with 1,728 k-points and Gaussian smearing of 0.1 eV. All values are from plane waves to 600 eV and the PAW datasets Sn_d_GW and O_GW_new. Stresses were corrected for the basis's Pulay stress. An optimiser of ours relaxed whatever the load's symmetry leaves free, until what was left should change the stress by about 1% or 0.02 GPa, though a point, even the peak, can be some 6% high where the crystal is about to give way. The highest point was then nudged, within that symmetry, and relaxed again more tightly. A fall of under 2% or 0.03 GPa isn't counted as a peak. The peak is the highest calculated point, so its strain can be off by half a step, and its stress can be about 2% low. The runs had no spin. r²SCAN+rVV10's path was tested near its highest stress, and further back if it was unstable there. The test took the phonons by finite displacements (Phonopy), at the 8 wavevectors of a supercell of 32 atoms with 36 k-points, and long waves in every direction from the elastic constants under that stress. It misses instabilities at other wavevectors, and any that has healed by that strain. Wavevectors are in the conventional cell's reciprocal vectors. Gaps are those on the k-mesh. There is no spin–orbit coupling, zero-point motion or temperature.", "known_errors": "On the cases calculated so far, the main method missed its check against published measurements, most of them taken from abstracts or at second hand: a crystal's lowest limit in shear differed from the stress at an indenter's first pop-in by 38% (1.9 GPa) at the median of 22 crystals, and was the higher in 12, and the order was right in 83% of the pairs whose measurements differ by over 30%. In a sample of cases, a finer k-mesh with less smearing moved most peaks by under 1%, but several metals' by up to 7%. Where a curve pauses, the mesh can also decide whether that pause counts as the first peak, and so change the value severalfold. Single points in a second code, our DFT code, on the same structures gave most peak stresses within 2%, and all over 1 GPa within 6%. ", "peak_stress_GPa": {"r2SCAN+rVV10": 4.27, "rev-vdW-DF2": 3.13, "optB88-vdW": 2.9}, "agreement": "The methods span 1.37 GPa, or 40% of their mean size.", "strain_at_the_peak_percent": {"r2SCAN+rVV10": 16.7, "rev-vdW-DF2": 15.7, "optB88-vdW": 15.4}, "how_the_path_ends": {"r2SCAN+rVV10, rev-vdW-DF2 and optB88-vdW": "The stress passes through a smooth peak."}, "earlier_instability": "In r²SCAN+rVV10 no tested phonon or long wave is clearly unstable at a strain of 15.8%, where the stress is 99% of its highest.", "peak_stress_over_modulus_under_this_load_r2SCAN+rVV10": 0.132, "unstrained_crystal": {"space_group": "P4/nmm (129)", "conventional_cell_to_which_the_indices_refer": {"r2SCAN+rVV10": {"a_ang": 3.799, "c_ang": 4.776}, "rev-vdW-DF2": {"a_ang": 3.844, "c_ang": 4.871}, "optB88-vdW": {"a_ang": 3.857, "c_ang": 4.931}}, "modulus_under_this_load_from_the_elastic_constants_r2SCAN+rVV10_GPa": 32, "the_same_from_a_parabola_through_the_path's_first_three_points_r2SCAN+rVV10_GPa": 33, "structure_r2SCAN+rVV10": {"cell_ang": [[2.686, -2.686, 0.0], [2.686, 2.686, 0.0], [0.0, 0.0, 4.776]], "atoms_ang": ["Sn 1.343 1.343 1.148", "Sn 1.343 -1.343 3.628", "O 0.000 0.000 0.000", "O 2.686 0.000 0.000"]}}, "path_r2SCAN+rVV10": {"columns": ["strain_percent", "stress_GPa", "energy_meV_per_atom", "volume_change_percent", "strain_along_z_percent", "the_O–O_bond_that_stretches_most_ang", "space_between_layers_ang", "gap_eV"], "rows": ["0.0 | 0.0 | 0.0 | 0.0 | 0.0 | 2.686 | 2.48 | 0.0", "1.4 | 0.46 | 0.4 | 0.1 | 0.0 | 2.691 | 2.482 | 0.0", "3.5 | 1.12 | 2.1 | 0.3 | 0.3 | 2.697 | 2.494 | 0.0", "7.0 | 2.2 | 8.4 | 1.2 | 1.1 | 2.708 | 2.534 | 0.11", "10.5 | 3.22 | 18.6 | 2.7 | 2.6 | 2.719 | 2.603 | 0.2", "14.0 | 3.99 | 32.1 | 5.2 | 5.0 | 2.73 | 2.715 | 0.35", "15.8 | 4.24 | 39.9 | 6.7 | 6.6 | 2.734 | 2.789 | 0.46", "16.7 | 4.27 | 44.1 | 7.9 | 7.8 | 2.734 | 2.846 | 0.54", "17.5 | 4.25 | 48.0 | 9.1 | 9.1 | 2.734 | 2.902 | 0.62", "18.4 | 4.17 | 51.9 | 10.5 | 10.5 | 2.733 | 2.97 | 0.72", "19.2 | 3.84 | 55.7 | 12.8 | 13.1 | 2.726 | 3.086 | 0.9", "21.0 | 2.82 | 62.1 | 18.6 | 19.7 | 2.706 | 3.388 | 1.37"]}, "tests_of_stability_r2SCAN+rVV10": {"columns": ["strain_percent", "lowest_phonon", "stiffness_of_the_softest_long_wave_GPa"], "rows": ["15.8 | 1.07 THz at q = (0.5, 0.5, 0) | 0.4"]}, "path_rev-vdW-DF2_strain_percent_and_stress_GPa": "0.0 0.0; 1.4 0.37; 3.5 0.92; 7.0 1.8; 10.5 2.54; 12.2 2.84; 14.0 3.07; 15.7 3.13; 17.5 3.05; 21.0 2.17", "path_optB88-vdW_strain_percent_and_stress_GPa": "0.0 0.0; 1.4 0.34; 3.5 0.86; 7.0 1.69; 10.5 2.38; 12.2 2.66; 14.0 2.85; 15.4 2.9; 17.5 2.8; 21.0 2.11", "at_the_highest_stress_r2SCAN+rVV10": {"space_group": "C2/m (12)", "stresses_xx_yy_zz_yz_xz_xy_GPa_tension_positive": [0.0, 0.0, 0.0, 0.0, 4.27, 0.0], "bonds_in_the_cell_with_their_lengths_unstrained_and_here_ang": ["1 O–O: 2.69 to 2.73", "4 Sn–O: 2.22 to 2.23", "2 O–O: 2.69 to 2.69", "4 Sn–O: 2.22 to 2.21", "1 O–O: 2.69 to 2.63"], "structure": {"cell_ang": [[2.693, -2.682, 0.0], [2.693, 2.682, 0.0], [0.796, 0.0, 5.15]], "atoms_ang": ["Sn 1.387 1.341 1.152", "Sn 2.102 -1.341 3.998", "O 0.000 0.026 0.000", "O 2.693 -0.026 0.000"]}}, "run_times": ["r²SCAN+rVV10 relaxation of the crystal, in VASP (4 atoms): 630 s on 16 vCPUs (AMD EPYC).", "r²SCAN+rVV10 relaxations along the path, in VASP, 3 runs (4 atoms): 1,160 to 1,856 s each on 16 vCPUs (AMD EPYC, Intel Xeon).", "r²SCAN+rVV10 phonons and stiffness of the unstrained crystal, in VASP (32 atoms): 4,164 s on 32 vCPUs (AMD EPYC).", "r²SCAN+rVV10 phonons and stiffness of the strained crystal, in VASP (32 atoms): 9,068 s on 32 vCPUs (AMD EPYC).", "rev-vdW-DF2 relaxation of the crystal, in VASP (4 atoms): 248 s on 16 vCPUs (AMD EPYC).", "rev-vdW-DF2 relaxations along the path, in VASP, 2 runs (4 atoms): 576 to 1,379 s each on 16 vCPUs (Intel Xeon).", "optB88-vdW relaxation of the crystal, in VASP (4 atoms): 227 s on 16 vCPUs (AMD EPYC).", "optB88-vdW relaxations along the path, in VASP, 2 runs (4 atoms): 453 to 1,388 s each on 16 vCPUs (AMD EPYC, Intel Xeon)."]}